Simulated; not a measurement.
{"property": "nucleation of a metal on a surface: a small cluster, flat against heaped", "metal": "Ru", "atoms": 6, "substrate": "Ta(110)", "series": ["Ru clusters on Ta(110), by the number of atoms", "Clusters of 6 atoms on Ta(110), by the metal", "Clusters of 6 Ru atoms, by the substrate"], "slab": "The slab was cut from the bulk crystal, and its lowest 48 atoms are held. Its cell has 96 atoms.", "method": "Plane-wave PAW DFT, with a dipole correction, a 3×3 k-mesh and 0.15 eV of Gaussian smearing, from which the energies are extrapolated to none. r²SCAN+rVV10 (cutoff 450 eV) chose the structures. RPBE (420 eV) and PBEsol (420 eV) relaxed those again wherever they give a value, with no wider search. Each of these has its own lattice constant. In the DFT code each final energy had a search for lower electronic states with collinear spins, which doesn't try every magnetic order. There is no spin–orbit, zero-point or thermal term, and no vibrations were calculated. The free atom is in each method's lowest state, which needn't be the real atom's.", "search": "The learned potentials PET-MAD-S v1.6.0 and PET-OMat-S v1.0.0 (with D3) relaxed 200 random, grown and altered starts, and any that split or came within 4.3 Å of its periodic image was dropped. r²SCAN+rVV10 at 450 eV on a 2×2 k-mesh shifted off Γ began to relax 12 of their low structures, and went on with 6, of which 3 had the full settings. A potential also chose some of the relaxations' steps, but every structure here ends on DFT's own forces (at most 0.06 eV/Å, or 0.08 in the other relaxed methods).", "definitions": "A cluster is heaped if an atom sits on top of others, or stands over 1.2 Å above one and clearly further from the slab, so an upright one counts. Any other is called flat, and can be tilted, puckered or even three-dimensional. Either may be a saddle. One under which a bond of the slab has parted counts apart, as reacted. Reactions, alloying and defects weren't searched for. But for their difference, the energies are of the lower of flat and heaped, and a positive binding is a gain.", "known_errors": "This method missed our own marks against measurements. In r²SCAN+rVV10, dimers' binding on metals had a median error of 47% (0.09 eV; always guessing the measured median gives 34%), too strong in 6 of 14, with the right sign in 10 of 11 changes over 0.1 eV. Lone atoms' binding, nearly all on metals, had a median error of 26% (0.53 eV; always guessing the measured median gives 15%), too strong in 21 of 26, with the right sign in 48 of 62 changes over 0.1 eV. Whether the flat cluster of six is the lower gave the observed wetting in 50 of 59 pairs, and wrongly said 'wets' in 9 and 'does not wet' in 0, while guessing that metals alone are wetted gets 50. No nitride, silica or passivated face was among these. A search of twice the effort from another seed, on 25 random pairs of this sort, ended over 0.1 eV lower for 8 of 129 structures and as much higher for 1 (by at most 1.2 eV, or 11% of that one's binding against free atoms). It found 6 forms that the first hadn't, and missed 3. With a denser mesh (and a metal one layer thicker) or a wider sheet, the binding per atom of 12 clusters of four against free atoms moved by at most 0.09 eV (2%). Heaped less flat moved by at most 0.11 eV (10% of its mean size), but for one case whose new search missed the lowest heap, by 2.0 eV.", "energies_eV": {"heaped less flat, for the whole cluster (positive if flat is lower)": {"r²SCAN+rVV10": 2.73, "RPBE": 2.81, "PBEsol": 2.58}, "binding per atom, against lone adatoms": {"r²SCAN+rVV10": -0.13, "RPBE": -0.15, "PBEsol": -0.05}, "binding of the last atom, against a lone adatom": {"r²SCAN+rVV10": -0.17, "RPBE": -0.13, "PBEsol": -0.05}, "energy per atom over the bulk metal": {"r²SCAN+rVV10": -0.11, "RPBE": -0.28, "PBEsol": 0.09}, "binding per atom, against free atoms": {"r²SCAN+rVV10": 6.78, "RPBE": 6.25, "PBEsol": 7.68}, "binding against two clusters, of 4 and 2 atoms": {"r²SCAN+rVV10": -0.07, "RPBE": -0.08, "PBEsol": 0.08}, "binding against two clusters, of 3 and 3 atoms": {"r²SCAN+rVV10": 0.01, "RPBE": -0.03, "PBEsol": 0.12}}, "agreement_on_the_sign": {"heaped less flat, for the whole cluster (positive if flat is lower)": "all 3 methods agree", "binding per atom, against lone adatoms": "all 3 methods agree"}, "structures_in_r²SCAN+rVV10": {"surface_cell_ang": [[11.41, -8.07], [7.61, 10.76]], "flat": {"shape": "a line", "raised_atoms": 0, "distances_between_neighbours_ang": [2.84, 2.84, 2.86, 2.94, 2.94], "each_atom's_nearest_in_the_slab_ang": ["Ta 2.41, Ta 2.43", "Ta 2.42, Ta 2.42", "Ta 2.42, Ta 2.42", "Ta 2.41, Ta 2.42", "Ta 2.41, Ta 2.43", "Ta 2.41, Ta 2.42"], "heights_over_the_clean_slab's_highest_atom_but_H_ang": [1.77, 1.84, 1.84, 1.82, 1.77, 1.82], "largest_move_of_a_slab_atom_but_H_ang": 0.13, "bader_charge_e": -4.99, "atoms'_Hirshfeld_moments_muB": [0.0, 0.0, 0.0, 0.0, 0.0, 0.0], "moment_of_the_cell_muB": 0.0, "work_function_eV": 4.44, "binding_within_the_cluster_lifted_off_and_frozen_eV": 6.85, "binding_of_that_frozen_cluster_to_the_slab_eV": 33.8, "distance_to_its_periodic_image_ang": 5.4, "atoms_from_its_middle_ang": ["Ru 7.20 -0.04 -0.04", "Ru 1.43 0.00 0.03", "Ru -1.43 0.00 0.03", "Ru -4.26 0.01 0.01", "Ru -7.20 0.04 -0.04", "Ru 4.26 -0.01 0.01"], "nearest_slab_atoms_ang": ["Ta -6.20 1.36 -1.79", "Ta 6.20 -1.36 -1.79", "Ta -3.35 1.36 -1.76", "Ta 3.35 -1.36 -1.76", "Ta 0.50 -1.36 -1.74", "Ta -0.50 1.36 -1.74", "Ta -2.36 -1.36 -1.74", "Ta 2.36 1.36 -1.74", "Ta 5.23 1.35 -1.75", "Ta -5.23 -1.35 -1.75", "Ta 8.07 1.39 -1.80", "Ta -8.07 -1.39 -1.80", "Ta -9.06 1.31 -1.69", "Ta 9.06 -1.31 -1.69"]}, "heaped": {"shape": "three-dimensional", "raised_atoms": 1, "distances_between_neighbours_ang": [2.45, 2.47, 2.55, 2.67, 2.75, 2.77, 2.78, 2.79, 2.92], "each_atom's_nearest_in_the_slab_ang": ["Ta 2.46, Ta 2.50, Ta 2.80", "Ta 2.49, Ta 2.49, Ta 2.78", "Ta 3.43", "Ta 2.49, Ta 2.55", "Ta 2.41, Ta 2.46", "Ta 2.51, Ta 2.51, Ta 2.78"], "heights_over_the_clean_slab's_highest_atom_but_H_ang": [1.76, 1.75, 3.44, 2.01, 1.79, 1.91], "largest_move_of_a_slab_atom_but_H_ang": 0.2, "bader_charge_e": -3.64, "atoms'_Hirshfeld_moments_muB": [0.5, 0.5, 1.9, 0.6, 0.0, 0.4], "moment_of_the_cell_muB": 3.5, "work_function_eV": 4.51, "binding_within_the_cluster_lifted_off_and_frozen_eV": 14.24, "binding_of_that_frozen_cluster_to_the_slab_eV": 23.69, "distance_to_its_periodic_image_ang": 7.6, "atoms_from_its_middle_ang": ["Ru -1.85 -1.25 -0.35", "Ru 0.22 1.67 -0.36", "Ru -0.74 0.15 1.33", "Ru 1.05 -0.98 -0.10", "Ru 3.83 -1.03 -0.32", "Ru -2.51 1.44 -0.20"], "nearest_slab_atoms_ang": ["Ta 2.97 -2.46 -2.05", "Ta -2.85 -2.57 -2.16", "Ta 4.90 0.28 -2.10", "Ta -0.85 0.25 -2.09", "Ta 1.15 3.13 -2.15", "Ta 2.05 0.32 -1.97", "Ta -3.73 0.23 -2.03", "Ta -1.78 2.99 -2.03", "Ta 0.10 -2.45 -1.96", "Ta 5.80 -2.41 -1.98", "Ta -4.62 2.95 -1.95"]}}, "lone_adatom": {"binding_against_the_free_atom_eV": {"r²SCAN+rVV10": 6.91, "RPBE": 6.41, "PBEsol": 7.73}, "in_r²SCAN+rVV10": {"each_atom's_nearest_in_the_slab_ang": ["Ta 2.41, Ta 2.41"], "heights_over_the_clean_slab's_highest_atom_but_H_ang": [1.69], "largest_move_of_a_slab_atom_but_H_ang": 0.11, "bader_charge_e": -1.0, "atoms'_Hirshfeld_moments_muB": [0.0], "moment_of_the_cell_muB": 0.0, "work_function_eV": 4.81}}, "free_atom's_unpaired_electrons": {"r²SCAN+rVV10": 4.0, "RPBE": 4.0, "PBEsol": 4.0}, "bulk_metal_cohesive_energy_eV": {"r²SCAN+rVV10": 6.67, "RPBE": 5.98, "PBEsol": 7.77}, "clean_slab_in_r²SCAN+rVV10": {"work_function_eV": 4.99}, "other_runs": "Those of the lone adatom, the clean slab and the other references are in this pair's record of two atoms, and each smaller cluster's in its own.", "run_times": ["search for a cluster's structures on the learned potential PET-MAD-S v1.6.0 (102 atoms): 767 s on 8 vCPUs (AMD EPYC).", "search for a cluster's structures on the learned potential PET-OMat-S v1.0.0 (102 atoms): 273 s on 8 vCPUs (Intel Xeon).", "r²SCAN+rVV10 points of a first look at a cluster (first steps chosen on PET-MAD-S v1.6.0, corrected to them), in the DFT code, 6 runs (102 atoms): 698 to 1,724 s each on 32 vCPUs (AMD EPYC, Intel Xeon).", "r²SCAN+rVV10 points of a first look at a cluster (first steps chosen on PET-OMat-S v1.0.0, corrected to them), in the DFT code (102 atoms): 623 s on 32 vCPUs (Intel Xeon).", "r²SCAN+rVV10 points of a first look at a cluster (first steps chosen on PET-OMat-S v1.0.0, corrected to them), in the DFT code, 3 runs (102 atoms): 844 to 971 s each on 16 vCPUs (AMD EPYC).", "r²SCAN+rVV10 points of a first look at a cluster (first steps chosen on PET-MAD-S v1.6.0, corrected to them), in the DFT code, 2 runs (102 atoms): 1,011 to 1,479 s each on 16 vCPUs (AMD EPYC).", "r²SCAN+rVV10 points that relax a cluster (first steps chosen on PET-MAD-S v1.6.0, corrected to them), in the DFT code, 3 runs (102 atoms): 847 to 1,735 s each on 8 vCPUs (AMD EPYC).", "r²SCAN+rVV10 points that relax a cluster (first steps chosen on PET-MAD-S v1.6.0, corrected to them), in the DFT code (102 atoms): 523 s on 16 vCPUs (AMD EPYC).", "r²SCAN+rVV10 points that relax a cluster (first steps chosen on PET-OMat-S v1.0.0, corrected to them), in the DFT code (102 atoms): 900 s on 16 vCPUs (AMD EPYC).", "r²SCAN+rVV10 points that relax a cluster, with the search for lower states (first steps chosen on PET-OMat-S v1.0.0, corrected to them), in the DFT code (102 atoms): 1,282 s on 32 vCPUs (Intel Xeon).", "r²SCAN+rVV10 points that relax a cluster, with the search for lower states (first steps chosen on PET-MAD-S v1.6.0, corrected to them), in the DFT code, 2 runs (102 atoms): 1,779 to 2,642 s each on 32 vCPUs (AMD EPYC).", "RPBE points that relax a cluster, with the search for lower states (first steps chosen on PET-OMat-S v1.0.0, corrected to them), in the DFT code (102 atoms): 541 s on 32 vCPUs (Intel Xeon).", "PBEsol points that relax a cluster, with the search for lower states (first steps chosen on PET-OMat-S v1.0.0, corrected to them), in the DFT code (102 atoms): 649 s on 32 vCPUs (Intel Xeon).", "r²SCAN+rVV10 single points of a cluster lifted off its slab, with the search for lower states, in the DFT code, 2 runs (6 atoms): 1,131 to 2,465 s each on 8 vCPUs (AMD EPYC).", "RPBE points that relax a cluster, with the search for lower states (first steps chosen on PET-MAD-S v1.6.0, corrected to them), in the DFT code (102 atoms): 1,128 s on 32 vCPUs (AMD EPYC).", "PBEsol points that relax a cluster, with the search for lower states (first steps chosen on PET-MAD-S v1.6.0, corrected to them), in the DFT code (102 atoms): 1,025 s on 32 vCPUs (AMD EPYC)."]}